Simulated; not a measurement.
{"material": "P6₃/mmc Ti₂AlC(0001) on Pnma SrCaGe(001)", "family": "metals on semiconductors and insulators", "design": {"substrate": "SrCaGe", "film": "Ti2AlC", "fit": 1}, "method": "One abrupt interface between two stoichiometric slabs in vacuum, at 0 K, with the film strained to the substrate. Indices are on the axes of each space group's standard setting. Each crystal was relaxed beforehand in r²SCAN+rVV10 in VASP. The learned potential PET-MAD ranked its faces and endings, and with D3 chose the arrangement, and but for magnetic metals and some other magnets set the film's thinning and inner displacements and each slab's far face, which DFT holds as they are. r²SCAN+rVV10 in our DFT code (PAW, 480 eV, dipole correction) relaxed up to 6 Å on each side of the interface, and the same atoms of each slab alone, for up to three pairs of endings. The values are those of the pair with the highest work of separation less the cost of its two cuts, which is the potential's less what the bare slabs gain in DFT. Band edges are those of the unstrained bulk crystals in HSE06, plus any spin–orbit shift from r²SCAN in VASP, lined up by the atoms' potentials in each slab's middle, and followed to the interface along any field there.", "check_against_measurements": {"summary": "The barriers were compared with published measurements on 249 pairs, whatever face was measured and with a pair's two barriers related by its measured gap, and were 0.45 eV off for electrons and 0.53 for holes (root mean square), with the largest misses on wide gaps. Their differences between two substrates under one metal beat predicting none, though for electrons only narrowly without the gaps of over 5 eV, but those between two metals on one substrate didn't: they were 0.44 eV off against 0.38, though 70% of those measured at 0.2 eV or more had the right sign. The works were compared with those of 62 pairs, mostly from liquid drops on ceramics or glass and then raised by 28% (the median by which the solid metals' calculated surface energies exceed their liquids' measured surface tensions), and were 0.76 J/m² too high on average, most of all on nitrides, SiC and diamond, and their differences were worse than predicting none (1.04 against 0.54 J/m²). The dipole is unchecked. Where two metals' barriers were calculated to differ by 0.65 eV or more, the measured difference was typically a third of that, so a ranking of metals is the calculation's, and may not hold in real contacts. The 25 electron barriers that were calculated at 0.6 eV or less, with 1.5 eV or more for holes, were 0.5 eV too low on average. About a fifth of the library was added after this comparison: most of its magnets, ordered alloys and semimetals, every crystal of over 24 atoms, and those with Pr, Nd or a noble gas. Eleven electron barriers with those metals, seven of them Cr's, were then 0.77 eV off, or 0.43 without Cr on BN, which was 2.2 eV too low. Three more were stopped unfinished.", "properties": {"electron barrier": {"bar": "missed, with an error in a change of substrate of 0.63 eV, against a bar of 0.40 and 1.31 for predicting no change", "least_change_taken_as_resolved": "0.65 eV"}, "hole barrier": {"bar": "missed, with an error in a change of substrate of 0.80 eV, against a bar of 0.40 and 1.71 for predicting no change", "least_change_taken_as_resolved": "0.8 eV"}}, "failed": {"a barrier's change between two metals on one substrate": "an error of 0.44 eV, against a bar of 0.40 and 0.38 for predicting no change", "work of separation": "an error in a change of 1.04 J/m², against a bar of 0.45 and 0.54 for predicting no change"}}, "known_limit": "Against measurements of liquid metals on crystals with a gap, this method's works of separation did worse than predicting no change. They are those of ideal, clean faces, and can be many times the measured ones, above all on diamond, SiC and nitrides.", "warnings": ["Nothing tests how far the two crystals would react in time, or whether this interface could be grown. Other faces, endings or oxygen contents can give very different values."], "caution": "Some of these results are doubtful; see the notes after them.", "substrate": {"formula": "SrCaGe", "space_group": "Pnma", "lattice_lengths_A": [8.089, 4.923, 9.116], "face": "(001)", "cells_in_the_ending": 1, "outer_planes_before_relaxing": "Sr, CaGe at 0.8 Å, CaGe at 2.5 Å", "on_the_relaxed_bare_face": "each element's outermost atom lies at a depth of 0.0 Å for Sr, 0.8 Å for Ca and 0.8 Å for Ge", "hse06_gap_eV": 0.86, "r2scan_rvv10_gap_without_spin_orbit_coupling_eV": 0.73, "spin_orbit_coupling_included": true, "bare_ionisation_energy_eV": 2.68, "bare_electron_affinity_eV": 1.82}, "film": {"formula": "Ti2AlC", "space_group": "P6_3/mmc", "lattice_lengths_A": [3.052, 3.052, 13.682], "face": "(0001)", "cells_in_the_ending": 1, "outer_planes_before_relaxing": "Ti, C at 1.1 Å, Ti at 2.3 Å", "on_the_relaxed_bare_face": "each element's outermost atom lies at a depth of 0.0 Å for Ti, 1.1 Å for C and 4.6 Å for Al", "note": "The lattice lengths are the unstrained crystal's, and the bare levels the strained film's.", "bare_work_function_eV": 4.81}, "fit": "15 cells of Ti₂AlC(0001) on 3 of SrCaGe(001), with [11-20] along [1-10], in 119.5 Å² and 210 atoms; the film is strained by +3.5% and −4.6% in the plane and +0.5% along its normal", "values": {"electron_barrier_eV": 0.4, "hole_barrier_eV": 0.45, "work_of_separation_J_per_m2": 1.94, "shortest_distance_across_A": 2.69, "interface_dipole_eV": 2.58}, "standard_errors": {}, "definitions": {"electron_barrier_eV": "The substrate's conduction edge less the Fermi level.", "hole_barrier_eV": "The Fermi level less the substrate's valence edge.", "work_of_separation_J_per_m2": "The energy to part the interface into two relaxed slabs, with the film still strained.", "shortest_distance_across_A": "The shortest distance between an atom of the substrate and one of the film.", "interface_dipole_eV": "How far joining raises the film's levels against the substrate's, from where a common vacuum level puts them."}, "search": ["the learned potential PET-MAD, with D3's dispersion, relaxed 32 placings of 2 pairs of endings, and has a work of separation of 2.15 J/m² for this one", "SrCaGe ends, before relaxing and in one cell of its face, in Sr, CaGe at 0.8 Å, CaGe at 2.5 Å", "Ti₂AlC ends, before relaxing and in one cell of its face, in Ti, C at 1.1 Å, Ti at 2.3 Å"], "other_endings": ["in the same DFT with Ti₂AlC ending in Al, Ti at 2.3 Å, which ranks 0.77 J/m² behind: electron barrier 0.30 eV, hole barrier 0.55 eV, dipole +2.15 eV and work of separation 1.16 J/m², with a bare work function of 4.27 eV for Ti₂AlC and Al–Ge nearest across (its joined cell's furthest atom, of Ca, moved 1.54 Å; less sure, for a rearranged joined cell)"], "bonding": "shortest distance across 2.69 Å (Ti–Ge, the film's atom first); contacts within 1.17 times their covalent radii and 0.7 Å of both atoms' shortest: Ti–Ge 7.5 per nm² at 2.69–3.26 Å, Ti–Sr 5.0 per nm² at 2.94–3.34 Å, Ti–Ca 5.0 per nm² at 3.07–3.76 Å", "structure": {"cell_A": [[4.923, 8.089, 0.0], [-9.845, 8.089, 0.0], [0.0, 0.0, 48.0]], "symbols": "Sr Ge Ca Ca Ge Sr Sr Ge Ca Ca Ge Sr Sr Ge Ca Ca Ge Sr Sr Ge Ca Ca Ge Sr Sr Ge Ca Ca Ge Sr Sr Ge Ca Ca Ge Sr Sr Ge Ca Ca Ge Sr Sr Ge Ca Ca Ge Sr Sr Ge Ca Ca Ge Sr Sr Ge Ca Ca Ge Sr Sr Ge Ca Ca Ge Sr Sr Ge Ca Ca Ge Sr Sr Ge Ca Ca Ge Sr Sr Ge Ca Ca Ge Sr Sr Ge Ca Ca Ge Sr Al Ti C Ti Al Ti C Ti Al Ti C Ti Al Ti C Ti Al Ti C Ti Al Ti C Ti Al Ti C Ti Al Ti C Ti Al Ti C Ti Al Ti C Ti Al Ti C Ti Al Ti C Ti Al Ti C Ti Al Ti C Ti Al Ti C Ti Al Ti C Ti Al Ti C Ti Al Ti C Ti Al Ti C Ti Al Ti C Ti Al Ti C Ti Al Ti C Ti Al Ti C Ti Al Ti C Ti Al Ti C Ti Al Ti C Ti Al Ti C Ti Al Ti C Ti Al Ti C Ti Al Ti C Ti", "substrate_atoms": 90, "positions_from_the_learned_potential_A": [[-1.23, 11.81, 6.55], [-3.69, 10.06, 7.39], [-8.62, 7.1, 7.37], [-1.23, 9.22, 8.85], [-6.16, 6.14, 8.99], [-3.69, 12.03, 9.79], [-8.61, 7.97, 11.06], [-1.23, 10.25, 11.74], [-6.15, 5.24, 12.03], [-3.69, 10.94, 13.39], [-3.69, 14.02, 13.68], [-1.23, 8.26, 14.34], [-1.23, 12.31, 15.64], [-3.69, 9.98, 16.3], [-3.69, 14.98, 16.59], [-1.23, 9.28, 17.95], [-6.15, 6.2, 18.24], [-3.69, 11.96, 18.9], [-8.61, 7.91, 20.19], [-1.23, 10.25, 20.86], [-6.15, 5.24, 21.15], [-3.69, 10.94, 22.5], [-3.69, 14.02, 22.79], [-1.2, 8.29, 23.42], [-1.27, 12.4, 24.6], [-3.64, 9.91, 25.27], [-8.59, 7.36, 26.72], [-1.21, 9.25, 27.19], [-5.97, 6.19, 27.76], [-3.64, 12.12, 27.38], [-6.15, 11.81, 6.55], [-8.62, 10.06, 7.39], [1.23, 7.1, 7.37], [-6.15, 9.22, 8.85], [3.69, 6.14, 8.99], [1.23, 3.94, 9.79], [1.23, 7.97, 11.06], [-6.15, 10.25, 11.74], [-6.15, 13.33, 12.03], [1.23, 2.85, 13.39], [1.23, 5.93, 13.68], [-6.15, 8.26, 14.34], [-6.15, 12.31, 15.64], [-8.61, 9.98, 16.3], [1.23, 6.89, 16.59], [-6.15, 9.28, 17.95], [3.69, 6.2, 18.24], [1.23, 3.87, 18.9], [1.23, 7.91, 20.19], [-6.15, 10.25, 20.86], [-6.15, 13.33, 21.15], [1.23, 2.85, 22.5], [1.23, 5.93, 22.79], [-6.25, 8.25, 23.51], [-6.12, 12.43, 24.61], [-8.61, 9.88, 25.24], [1.16, 7.02, 26.05], [-5.99, 9.36, 27.15], [3.59, 6.26, 27.82], [1.25, 3.88, 27.41], [-1.23, 3.72, 6.55], [1.23, 10.06, 7.39], [-3.7, 7.1, 7.37], [-1.23, 1.13, 8.85], [-1.24, 6.14, 8.99], [-3.69, 3.94, 9.79], [-3.69, 7.97, 11.06], [-1.23, 2.16, 11.74], [-1.23, 5.24, 12.03], [1.23, 10.94, 13.39], [-3.69, 5.93, 13.68], [3.69, 8.26, 14.34], [-1.23, 4.22, 15.64], [1.23, 9.98, 16.3], [-3.69, 6.89, 16.59], [-1.23, 1.19, 17.95], [-1.23, 6.2, 18.24], [-3.69, 3.87, 18.9], [-3.69, 7.91, 20.19], [-1.23, 2.16, 20.86], [-1.23, 5.24, 21.15], [1.23, 10.94, 22.5], [-3.69, 5.93, 22.79], [3.78, 8.23, 23.53], [-1.21, 4.23, 24.6], [1.19, 9.82, 25.21], [-3.62, 7.04, 25.93], [-1.42, 1.23, 27.18], [-1.31, 6.01, 27.81], [-3.76, 3.89, 27.36], [1.83, 3.82, 41.45], [-8.16, 10.14, 39.2], [-6.64, 11.05, 38.04], [1.77, 3.86, 36.89], [-8.21, 10.18, 34.63], [1.78, 3.87, 32.37], [-6.64, 11.03, 31.24], [-8.17, 10.12, 30.09], [0.52, 6.52, 41.45], [0.37, 4.75, 39.2], [1.89, 5.65, 38.04], [0.46, 6.56, 36.89], [0.32, 4.78, 34.63], [0.47, 6.57, 32.37], [1.89, 5.65, 31.17], [0.32, 4.75, 30.12], [-0.79, 9.22, 41.45], [-0.94, 7.44, 39.2], [0.58, 8.35, 38.04], [-0.85, 9.26, 36.89], [-0.99, 7.48, 34.63], [-0.86, 9.24, 32.37], [0.59, 8.35, 31.2], [-0.93, 7.44, 30.06], [0.19, 1.13, 41.45], [-4.88, 15.53, 39.2], [-8.28, 8.35, 38.04], [0.13, 1.17, 36.89], [-4.93, 15.57, 34.63], [0.12, 1.15, 32.38], [-8.29, 8.34, 31.21], [-4.89, 15.52, 30.04], [-1.12, 3.82, 41.45], [-1.27, 2.05, 39.2], [0.25, 2.96, 38.04], [-1.18, 3.86, 36.89], [-1.32, 2.09, 34.63], [-1.18, 3.86, 32.41], [0.26, 2.96, 31.26], [-1.26, 2.09, 30.14], [-2.44, 6.52, 41.45], [-2.58, 4.75, 39.2], [-1.06, 5.65, 38.04], [-2.49, 6.56, 36.89], [-2.63, 4.78, 34.63], [-2.51, 6.58, 32.35], [-1.06, 5.66, 31.26], [-2.53, 4.74, 30.09], [-3.75, 9.22, 41.45], [-3.9, 7.44, 39.2], [-2.37, 8.35, 38.04], [-3.81, 9.26, 36.89], [-3.94, 7.48, 34.63], [-3.81, 9.24, 32.35], [-2.39, 8.35, 31.16], [-3.91, 7.43, 29.97], [-5.06, 11.91, 41.45], [-5.21, 10.14, 39.2], [-3.69, 11.05, 38.04], [-5.12, 11.95, 36.89], [-5.25, 10.18, 34.63], [-5.13, 11.95, 32.4], [-3.68, 11.05, 31.26], [-5.2, 10.19, 30.11], [3.47, 6.52, 41.45], [-6.52, 12.84, 39.2], [-5.0, 13.74, 38.04], [3.41, 6.56, 36.89], [-6.57, 12.87, 34.63], [3.4, 6.56, 32.36], [-5.01, 13.74, 31.22], [-6.51, 12.81, 30.05], [2.16, 9.22, 41.45], [2.01, 7.44, 39.2], [3.53, 8.35, 38.04], [2.1, 9.26, 36.89], [1.97, 7.48, 34.63], [2.1, 9.24, 32.37], [3.53, 8.34, 31.18], [2.02, 7.44, 30.01], [-4.08, 3.82, 41.45], [0.7, 10.14, 39.2], [-2.7, 2.96, 38.04], [-4.14, 3.86, 36.89], [0.65, 10.18, 34.63], [-4.14, 3.88, 32.37], [-2.7, 2.96, 31.26], [0.71, 10.13, 30.1], [-5.39, 6.52, 41.45], [-5.54, 4.75, 39.2], [-4.02, 5.65, 38.04], [-5.45, 6.56, 36.89], [-5.58, 4.78, 34.63], [-5.44, 6.57, 32.34], [-4.01, 5.66, 31.14], [-5.56, 4.73, 30.05], [-6.7, 9.22, 41.45], [-6.85, 7.44, 39.2], [-5.33, 8.35, 38.04], [-6.76, 9.26, 36.89], [-6.9, 7.48, 34.63], [-6.75, 9.23, 32.36], [-5.32, 8.35, 31.14], [-6.88, 7.43, 30.03], [-2.11, 11.91, 41.45], [-2.26, 10.14, 39.2], [-0.73, 11.05, 38.04], [-2.17, 11.95, 36.89], [-2.3, 10.18, 34.63], [-2.16, 11.95, 32.4], [-0.73, 11.03, 31.24], [-2.25, 10.18, 30.1], [-3.42, 14.61, 41.45], [-3.57, 12.84, 39.2], [-2.05, 13.74, 38.04], [-3.48, 14.65, 36.89], [-3.61, 12.87, 34.63], [-3.48, 14.66, 32.38], [-2.04, 13.75, 31.23], [-3.56, 12.85, 30.18]], "relaxed_positions_A": [[-1.23, 11.81, 6.55], [-3.69, 10.06, 7.39], [-8.62, 7.1, 7.37], [-1.23, 9.22, 8.85], [-6.16, 6.14, 8.99], [-3.69, 12.03, 9.79], [-8.61, 7.97, 11.06], [-1.23, 10.25, 11.74], [-6.15, 5.24, 12.03], [-3.69, 10.94, 13.39], [-3.69, 14.02, 13.68], [-1.23, 8.26, 14.34], [-1.23, 12.31, 15.64], [-3.69, 9.98, 16.3], [-3.69, 14.98, 16.59], [-1.23, 9.28, 17.95], [-6.15, 6.2, 18.24], [-3.69, 11.96, 18.9], [-8.61, 7.91, 20.19], [-1.23, 10.25, 20.86], [-6.15, 5.24, 21.15], [-3.69, 10.94, 22.5], [-3.69, 14.02, 22.79], [-1.13, 8.28, 23.48], [-1.28, 12.41, 24.56], [-3.68, 9.91, 25.23], [-8.54, 7.47, 26.83], [-1.45, 9.32, 27.23], [-5.99, 6.2, 27.84], [-3.65, 12.16, 27.34], [-6.15, 11.81, 6.55], [-8.62, 10.06, 7.39], [1.23, 7.1, 7.37], [-6.15, 9.22, 8.85], [3.69, 6.14, 8.99], [1.23, 3.94, 9.79], [1.23, 7.97, 11.06], [-6.15, 10.25, 11.74], [-6.15, 13.33, 12.03], [1.23, 2.85, 13.39], [1.23, 5.93, 13.68], [-6.15, 8.26, 14.34], [-6.15, 12.31, 15.64], [-8.61, 9.98, 16.3], [1.23, 6.89, 16.59], [-6.15, 9.28, 17.95], [3.69, 6.2, 18.24], [1.23, 3.87, 18.9], [1.23, 7.91, 20.19], [-6.15, 10.25, 20.86], [-6.15, 13.33, 21.15], [1.23, 2.85, 22.5], [1.23, 5.93, 22.79], [-6.26, 8.29, 23.51], [-6.17, 12.5, 24.61], [-8.6, 9.93, 25.25], [1.11, 7.28, 26.73], [-5.92, 9.42, 27.22], [3.72, 6.26, 27.93], [1.28, 3.92, 27.43], [-1.23, 3.72, 6.55], [1.23, 10.06, 7.39], [-3.7, 7.1, 7.37], [-1.23, 1.13, 8.85], [-1.24, 6.14, 8.99], [-3.69, 3.94, 9.79], [-3.69, 7.97, 11.06], [-1.23, 2.16, 11.74], [-1.23, 5.24, 12.03], [1.23, 10.94, 13.39], [-3.69, 5.93, 13.68], [3.69, 8.26, 14.34], [-1.23, 4.22, 15.64], [1.23, 9.98, 16.3], [-3.69, 6.89, 16.59], [-1.23, 1.19, 17.95], [-1.23, 6.2, 18.24], [-3.69, 3.87, 18.9], [-3.69, 7.91, 20.19], [-1.23, 2.16, 20.86], [-1.23, 5.24, 21.15], [1.23, 10.94, 22.5], [-3.69, 5.93, 22.79], [3.69, 8.24, 23.57], [-1.18, 4.32, 24.61], [1.2, 9.81, 25.21], [-3.68, 7.02, 25.93], [-1.29, 1.39, 27.2], [-1.48, 6.03, 27.86], [-3.84, 3.81, 27.39], [1.81, 3.83, 41.51], [-8.18, 10.15, 39.27], [-6.66, 11.06, 38.11], [1.75, 3.87, 36.96], [-8.22, 10.19, 34.7], [1.79, 3.86, 32.45], [-6.63, 11.02, 31.3], [-8.15, 10.12, 30.16], [0.5, 6.53, 41.51], [0.35, 4.76, 39.27], [1.88, 5.66, 38.11], [0.44, 6.57, 36.96], [0.31, 4.79, 34.7], [0.48, 6.55, 32.42], [1.9, 5.63, 31.23], [0.34, 4.72, 30.18], [-0.81, 9.23, 41.51], [-0.96, 7.45, 39.27], [0.56, 8.36, 38.11], [-0.87, 9.27, 36.96], [-1.0, 7.49, 34.7], [-0.85, 9.22, 32.42], [0.6, 8.33, 31.25], [-0.91, 7.44, 30.08], [0.17, 1.14, 41.51], [-4.9, 15.54, 39.27], [-8.3, 8.36, 38.11], [0.11, 1.18, 36.96], [-4.94, 15.58, 34.7], [0.15, 1.14, 32.45], [-8.28, 8.34, 31.26], [-4.88, 15.53, 30.1], [-1.14, 3.83, 41.51], [-1.29, 2.06, 39.27], [0.23, 2.97, 38.11], [-1.2, 3.87, 36.96], [-1.33, 2.1, 34.7], [-1.18, 3.85, 32.46], [0.27, 2.94, 31.32], [-1.25, 2.06, 30.2], [-2.45, 6.53, 41.51], [-2.6, 4.76, 39.27], [-1.08, 5.66, 38.11], [-2.51, 6.57, 36.96], [-2.65, 4.79, 34.7], [-2.51, 6.56, 32.38], [-1.06, 5.64, 31.29], [-2.52, 4.7, 30.12], [-3.76, 9.23, 41.51], [-3.91, 7.45, 39.27], [-2.39, 8.36, 38.11], [-3.82, 9.27, 36.96], [-3.96, 7.49, 34.7], [-3.79, 9.22, 32.41], [-2.37, 8.33, 31.21], [-3.89, 7.43, 30.01], [-5.08, 11.92, 41.51], [-5.23, 10.15, 39.27], [-3.7, 11.06, 38.11], [-5.14, 11.96, 36.96], [-5.27, 10.19, 34.7], [-5.11, 11.95, 32.45], [-3.67, 11.05, 31.31], [-5.19, 10.16, 30.17], [3.46, 6.53, 41.51], [-6.54, 12.85, 39.27], [-5.02, 13.75, 38.11], [3.4, 6.57, 36.96], [-6.58, 12.88, 34.7], [3.41, 6.54, 32.41], [-5.0, 13.73, 31.27], [-6.51, 12.79, 30.09], [2.14, 9.23, 41.51], [1.99, 7.45, 39.27], [3.52, 8.36, 38.11], [2.08, 9.27, 36.96], [1.95, 7.49, 34.7], [2.11, 9.22, 32.44], [3.54, 8.33, 31.26], [2.04, 7.43, 30.09], [-4.09, 3.83, 41.51], [0.68, 10.15, 39.27], [-2.72, 2.97, 38.11], [-4.15, 3.87, 36.96], [0.64, 10.19, 34.7], [-4.13, 3.86, 32.42], [-2.7, 2.94, 31.31], [0.72, 10.1, 30.15], [-5.41, 6.53, 41.51], [-5.55, 4.76, 39.27], [-4.03, 5.66, 38.11], [-5.46, 6.57, 36.96], [-5.6, 4.79, 34.7], [-5.43, 6.54, 32.38], [-4.01, 5.64, 31.17], [-5.56, 4.69, 30.08], [-6.72, 9.23, 41.51], [-6.87, 7.45, 39.27], [-5.34, 8.36, 38.11], [-6.78, 9.27, 36.96], [-6.91, 7.49, 34.7], [-6.74, 9.22, 32.42], [-5.31, 8.33, 31.21], [-6.85, 7.45, 30.07], [-2.12, 11.92, 41.51], [-2.27, 10.15, 39.27], [-0.75, 11.06, 38.11], [-2.18, 11.96, 36.96], [-2.32, 10.19, 34.7], [-2.14, 11.94, 32.45], [-0.72, 11.02, 31.29], [-2.24, 10.16, 30.17], [-3.44, 14.62, 41.51], [-3.58, 12.85, 39.27], [-2.06, 13.75, 38.11], [-3.5, 14.66, 36.96], [-3.63, 12.88, 34.7], [-3.47, 14.65, 32.42], [-2.03, 13.73, 31.26], [-3.56, 12.85, 30.19]], "largest_force_eV_per_A": 0.066}, "notes_on_the_results": {"warnings": ["The joined cell has rearranged, moving an atom of Ca in SrCaGe by 1.3 Å, and another search could end elsewhere."]}, "run_times": ["structure search with the learned potential PET-MAD and D3 (210 atoms): 259 s on 16 vCPUs (AMD EPYC).", "r²SCAN+rVV10 potentials and edges of a bulk crystal in our DFT code (12 atoms): 16 s on 16 vCPUs (AMD EPYC).", "HSE06 band edges of a bulk crystal in our DFT code (12 atoms): 9 s on 16 vCPUs (AMD EPYC).", "r²SCAN+rVV10 relaxation of a slab in our DFT code, 5 runs (90 to 210 atoms): 90 to 1,104 s each on 16 vCPUs (Intel Xeon).", "r²SCAN+rVV10 single point of a slab in our DFT code, 2 runs (210 atoms): 363 to 370 s each on 60 vCPUs (AMD EPYC).", "r²SCAN+rVV10 single point of a slab in our DFT code, 3 runs (90 to 120 atoms): 195 to 453 s each on 16 vCPUs (Intel Xeon)."]}